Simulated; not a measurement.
{"property": "local vibrational modes of a defect", "host": "bixbyite In₂O₃", "formula": "In2O3", "defect": "C on a site of O paired with Ti on a site of In", "symbol": "C_O–Ti_In", "charge": "+1", "space_group_of_the_host": "Ia-3", "series": ["Local modes of C on a site of O paired with another defect, in bixbyite In₂O₃", "Local modes of C_O–Ti_In in bixbyite In₂O₃, by charge", "Local modes of C_O–Ti_In(+1) across hosts"], "method": "Every value is calculated by DFT, and not measured, in the plane-wave PAW program VASP 6.6.1, and is in the meta-GGA r²SCAN unless it's under another method's name. The cell has 80 sites, on the lattice of r²SCAN in our DFT code, with one mean-value k-point, a cutoff of 500 eV and the PAW files C_GW_new, In_d, O_GW_new and Ti_sv_GW. Its charge has a uniform background, and its forces no correction for that. Each run began with a rough one in PBEsol, from neutral atoms, whose mismatch in charge can set off a BRMIX warning there. The form and spin that it starts from were the lowest at this charge in HSE06, in a search of many sites, shapes and spins in our DFT code, on an earlier build, in which this charge is stable for some Fermi levels. That leaves out states whose carrier spreads into the host's bands. Such a search misses a lower form in about 4% of cases. r²SCAN relaxed that start, and moved the light atom (C#1) by ±0.02 Å along three axes. The other force constants began as the perfect supercell's in r²SCAN, with guessed springs for new bonds. Those that a local mode needs were then calculated, by further moves along it, until at least 95% of it lay along calculated moves. That analysis is by our own code. To compare methods, the screened hybrid HSE06 and the GGAs PBEsol and RPBE were each set to relax the defect in that cell, and to move it there along the highest of those modes, up to three (only the highest of a degenerate set), allowing for a small change in their shape. All keep that one lattice. Each method's own would change its values. There is no dispersion term, spin–orbit coupling, temperature or zero-point expansion of the lattice.", "lab_check": "For modes of heavier atoms, r²SCAN passed a check against 45 measured lines in semiconductors, with none in an oxide. It found no mode for one. Its harmonic values of the rest were 2.0% off on average and 9% at worst, and its changes between defects in one host were 8% off, with the right sign in 269 of the 270 that were over 3%. HSE06 was about 2% off, and PBEsol and RPBE 3 to 4% too low. Over both H and heavier atoms, 45 isotope shifts were 4.6% off. Most of the measured lines were read in abstracts, reviews and tables, and no mode in a gap of the host's bands was among them.", "known_error": "In 95 defects in oxides, nitrides and other crystals with wide gaps, a cell of about twice this size changed local modes by 0.5% on average and 2.6% at most, but for one that relaxed otherwise. A 2×2×2 k-mesh changed those of about 120 defects by 0.2% on average and 3% at most. Harder PAW files at 950 eV changed 115 defects' modes by 0.5% on average and 7% at most. Moving every atom changed three defects' by at most 0.2%. A mode near a band's edge can count as local in one cell and not in another, and one can be missed if it's weakly localised, above all in a gap, or if it lies mostly on a displaced neighbour. Under 1,000 cm⁻¹ HSE06's values, which come from its forces, are now and then rough. ", "definitions": "A local mode here lies outside the perfect crystal's phonon bands (over 1% above their top, or in a gap and 2.5% clear of them), and has at least 30% of its kinetic energy on the light atoms and their neighbours. The defect's other atoms may have modes of their own, which are given apart, and only where they were calculated and lie over 2% above the bands. The point group is that of the atoms within about 3 Å of the defect, to 0.05 Å. Modes that it makes degenerate are given as one, at their mean, since the cell's shape and its k-points can split them, and can lower the point group too. Wavenumbers are harmonic unless they're called anharmonic, and are for each element's commonest isotope. Whether a mode shows in infrared absorption or Raman scattering isn't calculated. A light atom's force constants and own wavenumbers are with every other atom held, along its three principal axes, and aren't lines of a spectrum. Its quartiles are those of the wavenumbers among which its kinetic energy along that axis is shared once all atoms move. Inside the host's bands these are rough, since they rest mostly on the perfect crystal's force constants, and are no sharp lines. A small v is a vacancy.", "notes": ["The perfect host's force constants were calculated with the PAW file In_d_GW in place of In_d.", "In the search this charge was not stable in r²SCAN, so it may not occur in equilibrium."], "structure_in_r²SCAN": {"shape": "One C lies 0.72 Å from a 4-fold site of O, with 1 O at 1.51 Å, 1 Ti at 1.94 Å and 2 In at 2.29 Å. One Ti lies on a 6-fold site of In, with 1 C at 1.94 Å and 5 O at 1.99 to 2.10 Å. Those two atoms are 1.94 Å apart. Of the host's other atoms, these have drawn apart: In–O from 2.23 to 3.04 Å.", "point_group": "C1", "atoms_Å": {"C#1": "0.000 0.000 0.000", "O#2": "1.031 1.109 0.026", "Ti#3": "0.465 0.494 -1.819", "In#4": "0.596 -1.876 1.176", "In#5": "-1.935 0.278 1.198"}, "largest_force_left_eV/Å": 0.004}, "electrons_in_r²SCAN": {"net_spin_μB": 0, "least_gap_within_one_spin_at_the_k_point_eV": 0.98, "energies_of_other_net_spins_above_it_unrelaxed_eV": {"2 μB": 1.12}}, "top_of_the_host's_phonon_bands_in_r²SCAN": "628 cm⁻¹, from the force constants of a perfect cell of 160 sites. Those lack the long-range field of the longest longitudinal optical waves, which may lie higher, or in a gap. Without that field a gap among the optical bands can also close, and a mode in it then isn't listed.", "local_modes": [{"r²SCAN_wavenumber_cm⁻¹": 825, "degeneracy": 1, "lies": "31% above the host's phonon bands", "shares_of_its_kinetic_energy": {"C#1": 0.74, "O#2": 0.14, "Ti#3": 0.07}, "moves_for_a_longest_of_1": {"C#1": "-0.50 -0.48 0.72", "O#2": "0.25 0.26 0.10", "Ti#3": "0.02 0.02 -0.16"}, "changes_of_bonds_with_those_moves": {"C#1–O#2": 1.05, "C#1–Ti#3": 1.07, "C#1–In#4": -0.64, "C#1–In#5": -0.75}, "direction_of_C#1's_move": "11° from a ⟨111⟩ direction", "isotopes_in_r²SCAN": [{"change": "¹³C in place of ¹²C at C#1", "wavenumber_cm⁻¹": 801, "shift_cm⁻¹": -23.6}], "by_method_cm⁻¹": {"r²SCAN": 825, "HSE06": 871, "PBEsol": 838, "RPBE": 827}, "methods'_range_as_%_of_their_mean": 5.5}, {"r²SCAN_wavenumber_cm⁻¹": 685, "degeneracy": 1, "lies": "9% above the host's phonon bands", "shares_of_its_kinetic_energy": {"C#1": 0.49, "O#2": 0.29, "Ti#3": 0.05}, "moves_for_a_longest_of_1": {"C#1": "-0.37 -0.41 -0.83", "O#2": "0.44 0.47 0.18", "Ti#3": "-0.07 -0.08 0.13"}, "changes_of_bonds_with_those_moves": {"C#1–O#2": 1.21, "C#1–Ti#3": -0.74, "C#1–In#4": 0.18, "C#1–In#5": 0.16}, "direction_of_C#1's_move": "21° from a ⟨111⟩ direction", "isotopes_in_r²SCAN": [{"change": "¹³C in place of ¹²C at C#1", "wavenumber_cm⁻¹": 672, "shift_cm⁻¹": -12.8}, {"change": "¹⁸O in place of ¹⁶O at O#2", "wavenumber_cm⁻¹": 673, "shift_cm⁻¹": -11.5}], "by_method_cm⁻¹": {"r²SCAN": 685, "HSE06": 718, "PBEsol": 684, "RPBE": 681}, "methods'_range_as_%_of_their_mean": 5.3}], "light_atoms_in_r²SCAN": [{"atom": "C#1", "neighbours_Å": {"O#2": 1.514, "Ti#3": 1.941, "In#4": 2.293, "In#5": 2.293}, "principal_axes": [{"axis": "-0.41 -0.39 0.83", "force_constant_eV/Å²": 24.2, "own_wavenumber_cm⁻¹": 741, "quartiles_cm⁻¹": [680, 820, 820]}, {"axis": "0.58 0.59 0.56", "force_constant_eV/Å²": 12.9, "own_wavenumber_cm⁻¹": 540, "quartiles_cm⁻¹": [290, 590, 680]}, {"axis": "0.70 -0.71 0.02", "force_constant_eV/Å²": 8.91, "own_wavenumber_cm⁻¹": 449, "quartiles_cm⁻¹": [440, 470, 480]}]}], "bonds_by_method_Å": {"C#1–O#2": {"r²SCAN": 1.514, "HSE06": 1.487, "PBEsol": 1.485, "RPBE": 1.511}}, "host_crystal": {"primitive_cell_Å": ["5.0785 5.0785 5.0785", "5.0785 -5.0785 -5.0785", "-5.0785 5.0785 -5.0785"], "supercell_matrices": {"80 sites": [[1, 0, 1], [0, 1, 1], [-1, -1, 0]]}}, "run_times": ["r²SCAN relaxation, force constants and local modes, in VASP, in the small cell (80 atoms): 3,300 s on 16 vCPUs (AMD EPYC).", "HSE06 relaxation and displacements, in VASP, in the small cell (80 atoms): 4,524 s on 32 vCPUs (AMD EPYC).", "PBEsol relaxation and displacements, in VASP, in the small cell (80 atoms): 614 s on 16 vCPUs (AMD EPYC).", "RPBE relaxation and displacements, in VASP, in the small cell (80 atoms): 630 s on 16 vCPUs (AMD EPYC).", "r²SCAN single point at another spin, in VASP, in the small cell (80 atoms): 231 s on 16 vCPUs (AMD EPYC)."]}